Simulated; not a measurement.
{"material": "I4₁/amd YVO₄(110) on C2/m MnPS₃(001)", "family": "junctions of semiconductors and insulators", "design": {"substrate": "MnPS3", "film": "YVO4", "fit": 1}, "method": "One abrupt interface between two stoichiometric slabs in vacuum, at 0 K, with the film strained to the substrate. Indices are on the axes of each space group's standard setting. Each crystal was relaxed beforehand in r²SCAN+rVV10 in VASP. The learned potential PET-MAD ranked its faces and endings, and with D3 chose the arrangement, and but for magnetic metals and some other magnets set the film's thinning and inner displacements and each slab's far face, which DFT holds as they are. r²SCAN+rVV10 in our DFT code (PAW, 480 eV, dipole correction) relaxed up to 6 Å on each side of the interface, and the same atoms of each slab alone, for up to three pairs of endings. The values are those of the pair with the highest work of separation less the cost of its two cuts, which is the potential's less what the bare slabs gain in DFT. Band edges are those of the unstrained bulk crystals in HSE06, plus any spin–orbit shift from r²SCAN in VASP, lined up by the atoms' potentials in each slab's middle, and followed to the interface along any field there.", "check_against_measurements": {"summary": "The valence offsets were compared with published measurements on 103 pairs, whatever face was measured, and the conduction offsets on 40, many of them derived from measured gaps. They were 0.91 and 0.93 eV off (root mean square). Half of the valence offsets were within 0.38 eV, but 19 missed by over 1 eV, and the worst by 3.9 eV. Sorted afterwards, those with a face that is said to be made neutral by a partly filled plane, or with a warning of a field, did no better than predicting no change, and those with a gap of over 6 eV were about 1.2 eV off. The work and the dipole are unchecked. About a fifth of the library was added after this comparison: most of its magnets, ordered alloys and semimetals, every crystal of over 24 atoms, and those with Pr, Nd or a noble gas.", "properties": {"valence offset": {"bar": "missed, with a mean error in a change of 0.92 eV, against a bar of 0.35 and 1.76 for predicting no change", "least_change_taken_as_resolved": "0.95 eV"}, "conduction offset": {"bar": "missed, with a mean error in a change of 0.70 eV, against a bar of 0.35 and 1.42 for predicting no change", "least_change_taken_as_resolved": "0.95 eV"}}}, "known_limit": "Our DFT code often warns that a k-mesh, which is shifted off Γ, lacks the crystal's symmetry. For 107 bulk crystals with that warning, the HSE06 gaps were within 0.1 eV of VASP's. Its effect on the slabs is untested.", "warnings": ["HSE06 can miss a magnet's gap by over 1 eV. It makes those of iron(III)'s and chromium(III)'s oxides too wide, and those of manganese(II)'s compounds too narrow.", "Nothing tests how far the two crystals would react in time, or whether this interface could be grown. Other faces, endings or oxygen contents can give very different values."], "substrate": {"formula": "MnPS3", "space_group": "C2/m", "lattice_lengths_A": [6.027, 10.438, 6.794], "face": "(001)", "cells_in_the_ending": 1, "outer_planes_before_relaxing": "S₃, P at 0.5 Å, Mn₂ at 1.6 Å, P at 2.7 Å", "on_the_relaxed_bare_face": "each element's outermost atom lies at a depth of 0.0 Å for S, 0.5 Å for P and 1.6 Å for Mn", "space_group_note": "The group is that without the spins. The cell was relaxed in a magnetic order of lower symmetry.", "hse06_gap_eV": 2.99, "r2scan_rvv10_gap_without_spin_orbit_coupling_eV": 1.91, "spin_orbit_coupling_included": false, "bare_ionisation_energy_eV": 6.69, "bare_electron_affinity_eV": 3.7}, "film": {"formula": "YVO4", "space_group": "I4_1/amd", "lattice_lengths_A": [7.104, 7.104, 6.284], "face": "(110)", "cells_in_the_ending": 1, "outer_planes_before_relaxing": "O₂, YV at 0.9 Å, O₂ at 1.9 Å, O₂ at 2.5 Å", "on_the_relaxed_bare_face": "each element's outermost atom lies at a depth of 0.0 Å for O, 0.9 Å for V and 1.1 Å for Y", "note": "The lattice lengths are the unstrained crystal's, and the bare levels the strained film's.", "hse06_gap_eV": 4.45, "r2scan_rvv10_gap_without_spin_orbit_coupling_eV": 3.3, "spin_orbit_coupling_included": true, "bare_ionisation_energy_eV": 8.99, "bare_electron_affinity_eV": 4.54}, "fit": "1 cell of YVO₄(110) on 1 of MnPS₃(001), with [1-11] along [1-10], in 31.5 Å² and 78 atoms; the film is strained by +3.9% and −4.1% in the plane and −0.5% along its normal", "values": {"valence_offset_eV": -2.25, "conduction_offset_eV": -0.79, "work_of_separation_J_per_m2": 0.25, "shortest_distance_across_A": 3.13, "interface_dipole_eV": 0.05, "alignment": "staggered (type II), with the lower conduction edge in YVO₄ and the higher valence edge in MnPS₃"}, "standard_errors": {}, "definitions": {"valence_offset_eV": "The film's valence edge less the substrate's.", "conduction_offset_eV": "The film's conduction edge less the substrate's.", "work_of_separation_J_per_m2": "The energy to part the interface into two relaxed slabs, with the film still strained.", "shortest_distance_across_A": "The shortest distance between an atom of the substrate and one of the film.", "interface_dipole_eV": "How far joining raises the film's levels against the substrate's, from where a common vacuum level puts them."}, "search": ["the learned potential PET-MAD, with D3's dispersion, relaxed 32 placings, and has a work of separation of 0.26 J/m² for this one", "MnPS₃ ends, before relaxing and in one cell of its face, in S₃, P at 0.5 Å, Mn₂ at 1.6 Å, P at 2.7 Å", "YVO₄ ends, before relaxing and in one cell of its face, in O₂, YV at 0.9 Å, O₂ at 1.9 Å, O₂ at 2.5 Å", "the potential has no spin, and was given Mg in place of Mn", "in the search, magnetic MnPS₃ kept its bulk's structure throughout"], "other_endings": [], "bonding": "shortest distance across 3.13 Å (O–P, the film's atom first); contacts within 1.17 times their covalent radii and 0.7 Å of both atoms' shortest: none", "magnetism": ["bulk MnPS₃ is antiferromagnetic, with 4.4 µB on Mn, which came lowest from 10 collinear starts in VASP's r²SCAN before it was relaxed, though another nearly ties with it; longer and non-collinear orders weren't tried, and the real crystal's may differ", "in our DFT code's spheres, which differ from VASP's, its magnetic atoms nearest the interface have 4.3 µB on Mn, against 4.3 µB on Mn at the bare face; inside the slab they have 4.3 µB on Mn", "MnPS₃'s cells are counted as magnetic ones, and its slab's moments needn't cancel", "with spins started as in the bulk, the joined cell has 0.0 µB, and its parts 0.0"], "moments_of_the_structures_atoms_bohr_magnetons": [0.0, -0.0, -0.0, 0.0, 4.33, -4.33, -0.0, 0.0, 0.0, -0.0, -0.0, 0.0, -0.0, 0.0, 4.33, -4.33, 0.0, 0.0, 0.0, -0.0, 0.0, -0.0, -0.0, -0.0, 4.33, -4.31, -0.0, -0.0, 0.0, -0.0, -0.0, 0.0, 0.0, -0.0, -0.0, 0.0, -0.0, -0.0, 0.0, 0.0, -0.0, -0.0, -0.0, -0.0, 0.0, 0.0, -0.0, -0.0, 0.0, 0.0, 0.0, -0.0, -0.0, -0.0, -0.0, -0.0, 0.0, 0.0, -0.0, -0.0, 0.0, 0.0, -0.0, -0.0, 0.0, 0.0, -0.0, 0.0, -0.0, -0.0, 0.0, -0.0, 0.0, 0.0, -0.0, -0.0, -0.0, 0.0], "structure": {"cell_A": [[3.014, -5.219, 0.0], [6.027, 0.0, 0.0], [0.0, 0.0, 51.84]], "symbols": "S S S P Mn Mn P S S S S S S P Mn Mn P S S S S S S P Mn Mn P S S S O O Y V O O O O Y V O O O O Y V O O O O Y V O O O O Y V O O O O Y V O O O O Y V O O O O Y V O O", "substrate_atoms": 30, "positions_from_the_learned_potential_A": [[6.05, -1.7, 6.78], [3.03, -3.52, 6.78], [3.11, 0.0, 6.79], [5.07, 0.0, 7.3], [2.05, -1.74, 8.4], [5.07, -3.48, 8.4], [5.06, -0.0, 9.5], [1.0, -0.0, 10.01], [7.1, -3.52, 10.02], [4.09, -1.7, 10.02], [2.01, -1.7, 13.28], [5.02, -3.52, 13.28], [5.1, 0.0, 13.29], [1.03, 0.0, 13.8], [4.04, -1.74, 14.9], [7.05, -3.48, 14.9], [1.02, -0.0, 15.99], [2.98, -0.0, 16.5], [3.06, -3.52, 16.51], [6.07, -1.7, 16.51], [3.99, -1.7, 19.78], [7.01, -3.52, 19.78], [1.06, 0.0, 19.78], [3.02, 0.0, 20.3], [6.03, -1.74, 21.39], [3.01, -3.48, 21.39], [3.01, -0.0, 22.49], [4.97, -0.0, 23.0], [5.05, -3.52, 23.01], [2.03, -1.7, 23.01], [1.61, -2.73, 45.06], [4.08, -4.23, 45.05], [5.86, -3.48, 43.9], [2.84, -3.48, 44.19], [7.86, -4.52, 43.21], [3.85, -2.44, 43.22], [5.4, -5.12, 42.45], [6.31, -1.83, 42.46], [4.35, -0.87, 41.6], [1.33, -0.87, 41.53], [2.4, -1.8, 40.61], [3.28, -5.17, 40.6], [4.8, -2.56, 40.02], [6.91, -4.42, 40.01], [2.84, -3.48, 39.07], [5.86, -3.48, 39.07], [4.79, -4.41, 38.12], [6.92, -2.55, 38.12], [8.43, -5.16, 37.52], [3.28, -1.81, 37.52], [1.33, -0.87, 36.57], [4.35, -0.87, 36.58], [5.41, -1.78, 35.61], [6.3, -5.19, 35.61], [1.78, -2.58, 35.04], [3.9, -4.39, 35.04], [5.86, -3.48, 34.08], [2.84, -3.48, 34.07], [7.8, -4.41, 33.12], [3.91, -2.55, 33.12], [5.41, -5.16, 32.53], [6.3, -1.81, 32.53], [4.35, -0.87, 31.57], [1.33, -0.87, 31.58], [2.39, -1.81, 30.64], [3.29, -5.16, 30.63], [4.79, -2.56, 30.04], [6.92, -4.41, 30.03], [2.84, -3.48, 29.07], [5.86, -3.48, 29.1], [4.8, -4.44, 28.17], [6.92, -2.51, 28.19], [8.39, -5.04, 27.43], [3.33, -1.9, 27.45], [1.34, -0.87, 26.73], [4.35, -0.87, 26.49], [5.56, -1.65, 25.62], [3.13, -0.09, 25.61]], "relaxed_positions_A": [[6.05, -1.7, 6.78], [3.03, -3.52, 6.78], [3.11, 0.0, 6.79], [5.07, 0.0, 7.3], [2.05, -1.74, 8.4], [5.07, -3.48, 8.4], [5.06, 0.0, 9.5], [1.0, 0.0, 10.01], [7.1, -3.52, 10.02], [4.09, -1.7, 10.02], [2.01, -1.7, 13.28], [5.02, -3.52, 13.28], [5.1, 0.0, 13.29], [1.03, 0.0, 13.8], [4.04, -1.74, 14.9], [7.05, -3.48, 14.9], [1.02, 0.0, 15.99], [2.98, 0.0, 16.5], [3.06, -3.52, 16.51], [6.07, -1.7, 16.51], [3.99, -1.7, 19.77], [6.99, -3.52, 19.77], [1.04, -0.01, 19.77], [3.01, -0.0, 20.3], [6.02, -1.75, 21.39], [3.01, -3.48, 21.37], [3.01, 0.01, 22.5], [4.99, 0.02, 22.96], [5.03, -3.52, 23.01], [2.03, -1.7, 23.01], [1.61, -2.73, 45.05], [4.08, -4.23, 45.05], [5.86, -3.48, 43.89], [2.84, -3.48, 44.18], [7.86, -4.52, 43.21], [3.86, -2.44, 43.21], [5.41, -5.12, 42.45], [6.31, -1.83, 42.45], [4.35, -0.87, 41.59], [1.34, -0.87, 41.53], [2.4, -1.8, 40.6], [3.28, -5.17, 40.6], [4.8, -2.55, 40.01], [6.92, -4.42, 40.01], [2.85, -3.48, 39.07], [5.86, -3.48, 39.06], [4.79, -4.41, 38.12], [6.93, -2.55, 38.12], [8.43, -5.16, 37.52], [3.28, -1.81, 37.52], [1.34, -0.87, 36.57], [4.35, -0.87, 36.57], [5.41, -1.78, 35.6], [6.3, -5.19, 35.6], [1.79, -2.58, 35.04], [3.9, -4.39, 35.03], [5.86, -3.48, 34.07], [2.84, -3.48, 34.07], [7.81, -4.41, 33.12], [3.91, -2.55, 33.12], [5.42, -5.16, 32.52], [6.3, -1.81, 32.52], [4.35, -0.87, 31.57], [1.34, -0.87, 31.58], [2.39, -1.81, 30.63], [3.29, -5.16, 30.63], [4.8, -2.55, 30.04], [6.92, -4.42, 30.04], [2.85, -3.48, 29.06], [5.86, -3.48, 29.1], [4.81, -4.44, 28.18], [6.92, -2.52, 28.18], [8.39, -5.05, 27.46], [3.33, -1.9, 27.46], [1.34, -0.88, 26.72], [4.36, -0.87, 26.51], [5.56, -1.65, 25.63], [3.14, -0.09, 25.63]], "largest_force_eV_per_A": 0.022}, "run_times": ["structure search with the learned potential PET-MAD and D3 (78 atoms): 159 s on 16 vCPUs (Intel Xeon).", "r²SCAN+rVV10 potentials and edges of a bulk crystal in our DFT code, 2 runs (10 to 12 atoms): 9 to 22 s each on 16 vCPUs (AMD EPYC).", "HSE06 band edges of a bulk crystal in our DFT code, 2 runs (10 to 12 atoms): 21 to 52 s each on 16 vCPUs (AMD EPYC, Intel Xeon).", "r²SCAN+rVV10 relaxation of a slab in our DFT code, 3 runs (30 to 78 atoms): 35 to 569 s each on 16 vCPUs (AMD EPYC, Intel Xeon).", "r²SCAN+rVV10 single point of a slab in our DFT code, 3 runs (30 to 78 atoms): 15 to 255 s each on 16 vCPUs (AMD EPYC, Intel Xeon)."]}